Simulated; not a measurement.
{"material": "F-43m BAs(110) on P-3m1 BaMg₂Bi₂(0001)", "family": "junctions of semiconductors and insulators", "design": {"substrate": "BaMg2Bi2", "film": "BAs", "fit": 1}, "method": "One abrupt interface between two stoichiometric slabs in vacuum, at 0 K, with the film strained to the substrate. Indices are on the axes of each space group's standard setting. Each crystal was relaxed beforehand in r²SCAN+rVV10 in VASP. The learned potential PET-MAD ranked its faces and endings, and with D3 chose the arrangement, and but for magnetic metals and some other magnets set the film's thinning and inner displacements and each slab's far face, which DFT holds as they are. r²SCAN+rVV10 in our DFT code (PAW, 480 eV, dipole correction) relaxed up to 6 Å on each side of the interface, and the same atoms of each slab alone, for up to three pairs of endings. The values are those of the pair with the highest work of separation less the cost of its two cuts, which is the potential's less what the bare slabs gain in DFT. Band edges are those of the unstrained bulk crystals in HSE06, plus any spin–orbit shift, lined up by the atoms' potentials in each slab's middle, and followed to the interface along any field there. The spin–orbit shifts of BaMg₂Bi₂ are HSE06's own, on that build. They're how far the whole zone's edges move, against the mean potential, when the coupling is turned on. The spin–orbit shifts of BAs are from r²SCAN in VASP.", "check_against_measurements": {"summary": "The valence offsets were compared with published measurements on 103 pairs, whatever face was measured, and the conduction offsets on 40, many of them derived from measured gaps. They were 0.91 and 0.93 eV off (root mean square). Half of the valence offsets were within 0.38 eV, but 19 missed by over 1 eV, and the worst by 3.9 eV. Sorted afterwards, those with a face that is said to be made neutral by a partly filled plane, or with a warning of a field, did no better than predicting no change, and those with a gap of over 6 eV were about 1.2 eV off. The work and the dipole are unchecked. About a fifth of the library was added after this comparison: most of its magnets, ordered alloys and semimetals, every crystal of over 24 atoms, and those with Pr, Nd or a noble gas.", "properties": {"valence offset": {"bar": "missed, with a mean error in a change of 0.92 eV, against a bar of 0.35 and 1.76 for predicting no change", "least_change_taken_as_resolved": "0.95 eV"}, "conduction offset": {"bar": "missed, with a mean error in a change of 0.70 eV, against a bar of 0.35 and 1.42 for predicting no change", "least_change_taken_as_resolved": "0.95 eV"}}}, "known_limit": "Our DFT code often warns that a k-mesh, which is shifted off Γ, lacks the crystal's symmetry. For 107 bulk crystals with that warning, the HSE06 gaps were within 0.1 eV of VASP's. Its effect on the slabs is untested.", "warnings": ["Nothing tests how far the two crystals would react in time, or whether this interface could be grown. Other faces, endings or oxygen contents can give very different values."], "caution": "Some of these results are doubtful; see the notes after them.", "substrate": {"formula": "BaMg2Bi2", "space_group": "P-3m1", "lattice_lengths_A": [4.86, 4.86, 8.248], "face": "(0001)", "cells_in_the_ending": 1, "outer_planes_before_relaxing": "Mg, Bi at 0.9 Å", "on_the_relaxed_bare_face": "each element's outermost atom lies at a depth of 0.0 Å for Mg, 0.6 Å for Bi and 2.9 Å for Ba", "hse06_gap_eV": 0.49, "r2scan_rvv10_gap_without_spin_orbit_coupling_eV": 1.05, "spin_orbit_coupling_included": true, "bare_ionisation_energy_eV": 3.51, "bare_electron_affinity_eV": 3.02}, "film": {"formula": "BAs", "space_group": "F-43m", "lattice_lengths_A": [4.78, 4.78, 4.78], "face": "(110)", "cells_in_the_ending": 1, "outer_planes_before_relaxing": "BAs, BAs at 1.7 Å", "on_the_relaxed_bare_face": "each element's outermost atom lies at a depth of 0.0 Å for As and 0.5 Å for B", "note": "The lattice lengths are the unstrained crystal's, and the bare levels the strained film's.", "hse06_gap_eV": 1.75, "r2scan_rvv10_gap_without_spin_orbit_coupling_eV": 1.34, "spin_orbit_coupling_included": true, "bare_ionisation_energy_eV": 5.49, "bare_electron_affinity_eV": 3.74}, "fit": "5 cells of BAs(110) on 4 of BaMg₂Bi₂(0001), with [001] along [11-20], in 81.8 Å² and 200 atoms; the film is strained by +1.7% and −0.4% in the plane and −0.2% along its normal", "values": {"valence_offset_eV": -0.61, "conduction_offset_eV": 0.65, "work_of_separation_J_per_m2": 0.53, "shortest_distance_across_A": 2.27, "interface_dipole_eV": 1.38, "alignment": "straddling (type I), with the lower conduction edge in BaMg₂Bi₂ and the higher valence edge in BaMg₂Bi₂"}, "standard_errors": {}, "definitions": {"valence_offset_eV": "The film's valence edge less the substrate's.", "conduction_offset_eV": "The film's conduction edge less the substrate's.", "work_of_separation_J_per_m2": "The energy to part the interface into two relaxed slabs, with the film still strained.", "shortest_distance_across_A": "The shortest distance between an atom of the substrate and one of the film.", "interface_dipole_eV": "How far joining raises the film's levels against the substrate's, from where a common vacuum level puts them."}, "search": ["the learned potential PET-MAD, with D3's dispersion, relaxed 32 placings, and has a work of separation of 0.70 J/m² for this one", "BaMg₂Bi₂ ends, before relaxing and in one cell of its face, in Mg, Bi at 0.9 Å", "BAs ends, before relaxing and in one cell of its face, in BAs, BAs at 1.7 Å"], "other_endings": [], "bonding": "shortest distance across 2.27 Å (B–Mg, the film's atom first); contacts within 1.17 times their covalent radii and 0.7 Å of both atoms' shortest: B–Mg 1.2 per nm² at 2.27 Å, As–Mg 4.9 per nm² at 2.53–2.90 Å, B–Bi 1.2 per nm² at 2.68 Å, As–Bi 1.2 per nm² at 2.82 Å", "structure": {"cell_A": [[4.86, 0.0, 0.0], [0.0, 16.837, 0.0], [0.0, 0.0, 60.48]], "symbols": "Mg Bi Ba Bi Mg Mg Bi Ba Bi Mg Mg Bi Ba Bi Mg Mg Bi Ba Bi Mg Mg Bi Ba Bi Mg Mg Bi Ba Bi Mg Mg Bi Ba Bi Mg Mg Bi Ba Bi Mg Mg Bi Ba Bi Mg Mg Bi Ba Bi Mg Mg Bi Ba Bi Mg Mg Bi Ba Bi Mg B As B As B As B As B As B As B As B As B As B As B As B As B As B As B As B As B As B As B As B As B As B As B As B As B As B As B As B As B As B As B As B As B As B As B As B As B As B As B As B As B As B As B As B As B As B As B As B As B As B As B As B As B As B As B As B As B As B As B As B As B As B As B As B As B As B As B As B As B As B As", "substrate_atoms": 60, "positions_from_the_learned_potential_A": [[2.43, 1.41, 7.0], [4.86, 2.81, 7.55], [0.0, 0.0, 9.85], [2.43, 1.4, 12.06], [4.86, 2.81, 12.99], [2.43, 1.4, 15.0], [4.86, 2.81, 15.94], [0.0, 0.0, 18.12], [2.43, 1.4, 20.31], [4.86, 2.81, 21.24], [2.43, 1.4, 23.25], [4.86, 2.81, 24.18], [0.08, 16.84, 26.25], [2.63, 1.51, 28.0], [0.42, 2.3, 29.65], [4.86, 5.61, 7.0], [2.43, 7.02, 7.55], [2.43, 4.21, 9.85], [4.86, 5.61, 12.06], [2.43, 7.02, 12.99], [4.86, 5.61, 15.0], [2.43, 7.02, 15.94], [2.43, 4.21, 18.12], [4.86, 5.61, 20.31], [2.43, 7.02, 21.24], [4.86, 5.61, 23.25], [2.43, 7.02, 24.18], [2.35, 4.25, 26.3], [4.67, 5.15, 28.85], [2.14, 6.75, 29.16], [2.43, 9.82, 7.0], [4.86, 11.23, 7.55], [0.0, 8.42, 9.85], [2.43, 9.82, 12.06], [4.86, 11.22, 12.99], [2.43, 9.82, 15.0], [4.86, 11.22, 15.94], [0.0, 8.42, 18.12], [2.43, 9.82, 20.31], [4.86, 11.22, 21.24], [2.43, 9.82, 23.25], [4.86, 11.22, 24.18], [4.77, 8.35, 26.5], [2.31, 9.65, 28.77], [0.83, 11.86, 29.96], [4.86, 14.03, 7.0], [2.43, 15.44, 7.55], [2.43, 12.63, 9.85], [4.86, 14.03, 12.06], [2.43, 15.43, 12.99], [4.86, 14.03, 15.0], [2.43, 15.43, 15.94], [2.43, 12.63, 18.12], [4.86, 14.03, 20.31], [2.43, 15.43, 21.24], [4.86, 14.03, 23.25], [2.43, 15.43, 24.18], [2.45, 12.66, 26.54], [4.78, 14.3, 28.84], [2.29, 15.81, 29.06], [1.49, 12.96, 52.96], [0.48, 11.27, 53.48], [4.18, 11.27, 51.67], [3.0, 12.96, 51.67], [1.75, 12.96, 49.97], [0.53, 11.27, 49.98], [4.19, 11.27, 48.3], [2.97, 12.96, 48.3], [1.76, 12.96, 46.61], [0.54, 11.27, 46.61], [4.19, 11.27, 44.92], [2.97, 12.96, 44.92], [1.76, 12.96, 43.24], [0.54, 11.27, 43.24], [4.19, 11.27, 41.55], [2.97, 12.96, 41.55], [1.76, 12.96, 39.86], [0.54, 11.27, 39.86], [4.19, 11.27, 38.17], [2.97, 12.96, 38.17], [1.76, 12.96, 36.49], [0.54, 11.27, 36.49], [4.18, 11.27, 34.84], [2.98, 12.96, 34.82], [1.76, 12.95, 33.17], [0.55, 11.29, 33.17], [4.16, 11.32, 31.61], [2.9, 12.89, 31.44], [1.49, 16.32, 52.96], [0.48, 14.64, 53.48], [4.18, 14.64, 51.67], [3.0, 16.32, 51.67], [1.75, 16.32, 49.97], [0.53, 14.64, 49.98], [4.19, 14.64, 48.3], [2.97, 16.32, 48.3], [1.76, 16.32, 46.61], [0.54, 14.64, 46.61], [4.19, 14.64, 44.92], [2.97, 16.32, 44.92], [1.76, 16.32, 43.24], [0.54, 14.64, 43.24], [4.19, 14.64, 41.55], [2.97, 16.32, 41.55], [1.76, 16.32, 39.86], [0.54, 14.64, 39.86], [4.19, 14.64, 38.17], [2.97, 16.32, 38.17], [1.76, 16.32, 36.49], [0.54, 14.64, 36.49], [4.19, 14.64, 34.78], [2.96, 16.32, 34.8], [1.74, 16.31, 33.11], [0.55, 14.62, 33.06], [4.08, 14.59, 31.44], [2.98, 16.34, 31.44], [1.49, 2.85, 52.96], [0.48, 1.17, 53.48], [4.18, 1.17, 51.67], [3.0, 2.85, 51.67], [1.75, 2.85, 49.97], [0.53, 1.17, 49.98], [4.19, 1.17, 48.3], [2.97, 2.85, 48.3], [1.76, 2.85, 46.61], [0.54, 1.17, 46.61], [4.19, 1.17, 44.92], [2.97, 2.85, 44.92], [1.76, 2.85, 43.24], [0.54, 1.17, 43.24], [4.19, 1.17, 41.55], [2.97, 2.85, 41.55], [1.76, 2.85, 39.86], [0.54, 1.17, 39.86], [4.19, 1.17, 38.17], [2.97, 2.85, 38.17], [1.76, 2.85, 36.49], [0.54, 1.17, 36.49], [4.18, 1.17, 34.81], [2.96, 2.85, 34.8], [1.74, 2.87, 33.14], [0.55, 1.18, 33.11], [4.04, 1.22, 31.63], [2.85, 2.86, 31.35], [1.49, 6.22, 52.96], [0.48, 4.54, 53.48], [4.18, 4.54, 51.67], [3.0, 6.22, 51.67], [1.75, 6.22, 49.97], [0.53, 4.54, 49.98], [4.19, 4.54, 48.3], [2.97, 6.22, 48.3], [1.76, 6.22, 46.61], [0.54, 4.54, 46.61], [4.19, 4.54, 44.92], [2.97, 6.22, 44.92], [1.76, 6.22, 43.24], [0.54, 4.54, 43.24], [4.19, 4.54, 41.55], [2.97, 6.22, 41.55], [1.76, 6.22, 39.86], [0.54, 4.54, 39.86], [4.19, 4.54, 38.17], [2.97, 6.22, 38.17], [1.76, 6.22, 36.49], [0.54, 4.54, 36.49], [4.18, 4.53, 34.79], [2.96, 6.21, 34.83], [1.72, 6.2, 33.19], [0.52, 4.53, 33.06], [4.08, 4.57, 31.41], [2.91, 6.26, 31.52], [1.49, 9.59, 52.96], [0.48, 7.9, 53.48], [4.18, 7.9, 51.67], [3.0, 9.59, 51.67], [1.75, 9.59, 49.97], [0.53, 7.91, 49.98], [4.19, 7.9, 48.3], [2.97, 9.59, 48.3], [1.76, 9.59, 46.61], [0.54, 7.9, 46.61], [4.19, 7.9, 44.92], [2.97, 9.59, 44.92], [1.76, 9.59, 43.24], [0.54, 7.9, 43.24], [4.19, 7.9, 41.55], [2.97, 9.59, 41.55], [1.76, 9.59, 39.86], [0.54, 7.9, 39.86], [4.19, 7.9, 38.17], [2.97, 9.59, 38.17], [1.76, 9.59, 36.49], [0.54, 7.9, 36.49], [4.17, 7.91, 34.83], [2.98, 9.6, 34.81], [1.74, 9.61, 33.13], [0.59, 7.91, 33.16], [3.99, 7.88, 31.83], [3.09, 9.63, 31.45]], "relaxed_positions_A": [[2.43, 1.41, 7.0], [4.86, 2.81, 7.55], [0.0, 0.0, 9.85], [2.43, 1.4, 12.06], [4.86, 2.81, 12.99], [2.43, 1.4, 15.0], [4.86, 2.81, 15.94], [0.0, 0.0, 18.12], [2.43, 1.4, 20.31], [4.86, 2.81, 21.24], [2.43, 1.4, 23.25], [4.86, 2.81, 24.18], [0.14, 16.84, 26.24], [2.75, 1.5, 28.05], [0.54, 2.33, 29.66], [4.86, 5.61, 7.0], [2.43, 7.02, 7.55], [2.43, 4.21, 9.85], [4.86, 5.61, 12.06], [2.43, 7.02, 12.99], [4.86, 5.61, 15.0], [2.43, 7.02, 15.94], [2.43, 4.21, 18.12], [4.86, 5.61, 20.31], [2.43, 7.02, 21.24], [4.86, 5.61, 23.25], [2.43, 7.02, 24.18], [2.36, 4.22, 26.28], [4.64, 5.12, 28.85], [2.08, 6.75, 29.16], [2.43, 9.82, 7.0], [4.86, 11.23, 7.55], [0.0, 8.42, 9.85], [2.43, 9.82, 12.06], [4.86, 11.22, 12.99], [2.43, 9.82, 15.0], [4.86, 11.22, 15.94], [0.0, 8.42, 18.12], [2.43, 9.82, 20.31], [4.86, 11.22, 21.24], [2.43, 9.82, 23.25], [4.86, 11.22, 24.18], [4.77, 8.37, 26.45], [2.3, 9.62, 28.75], [0.82, 11.85, 29.96], [4.86, 14.03, 7.0], [2.43, 15.44, 7.55], [2.43, 12.63, 9.85], [4.86, 14.03, 12.06], [2.43, 15.43, 12.99], [4.86, 14.03, 15.0], [2.43, 15.43, 15.94], [2.43, 12.63, 18.12], [4.86, 14.03, 20.31], [2.43, 15.43, 21.24], [4.86, 14.03, 23.25], [2.43, 15.43, 24.18], [2.46, 12.68, 26.5], [4.77, 14.29, 28.81], [2.28, 15.78, 29.06], [1.46, 12.97, 52.98], [0.45, 11.29, 53.5], [4.16, 11.28, 51.69], [2.97, 12.97, 51.69], [1.72, 12.97, 49.99], [0.51, 11.29, 50.0], [4.16, 11.29, 48.32], [2.94, 12.97, 48.32], [1.73, 12.97, 46.63], [0.51, 11.29, 46.63], [4.16, 11.29, 44.94], [2.94, 12.97, 44.94], [1.73, 12.97, 43.26], [0.51, 11.29, 43.26], [4.16, 11.29, 41.57], [2.94, 12.97, 41.57], [1.73, 12.97, 39.88], [0.51, 11.29, 39.88], [4.16, 11.29, 38.2], [2.94, 12.97, 38.2], [1.73, 12.97, 36.51], [0.51, 11.29, 36.51], [4.16, 11.29, 34.85], [2.95, 12.97, 34.83], [1.74, 12.97, 33.18], [0.52, 11.3, 33.18], [4.17, 11.34, 31.58], [2.88, 12.9, 31.44], [1.46, 16.34, 52.98], [0.45, 14.65, 53.5], [4.16, 14.65, 51.69], [2.97, 16.34, 51.69], [1.72, 16.34, 49.99], [0.51, 14.65, 50.0], [4.16, 14.65, 48.32], [2.94, 16.34, 48.32], [1.73, 16.34, 46.63], [0.51, 14.65, 46.63], [4.16, 14.65, 44.94], [2.94, 16.34, 44.94], [1.73, 16.34, 43.26], [0.51, 14.65, 43.26], [4.16, 14.65, 41.57], [2.94, 16.34, 41.57], [1.73, 16.34, 39.88], [0.51, 14.65, 39.88], [4.16, 14.65, 38.2], [2.94, 16.34, 38.2], [1.73, 16.34, 36.51], [0.51, 14.65, 36.51], [4.16, 14.65, 34.8], [2.93, 16.33, 34.81], [1.7, 16.32, 33.14], [0.51, 14.62, 33.07], [4.05, 14.6, 31.45], [2.93, 16.34, 31.45], [1.46, 2.87, 52.98], [0.45, 1.18, 53.5], [4.16, 1.18, 51.69], [2.97, 2.87, 51.69], [1.72, 2.87, 49.99], [0.51, 1.19, 50.0], [4.16, 1.18, 48.32], [2.94, 2.87, 48.32], [1.73, 2.87, 46.63], [0.51, 1.18, 46.63], [4.16, 1.18, 44.94], [2.94, 2.87, 44.94], [1.73, 2.87, 43.26], [0.51, 1.18, 43.26], [4.16, 1.18, 41.57], [2.94, 2.87, 41.57], [1.73, 2.87, 39.88], [0.51, 1.18, 39.88], [4.16, 1.18, 38.2], [2.94, 2.87, 38.2], [1.73, 2.87, 36.51], [0.51, 1.18, 36.51], [4.13, 1.18, 34.83], [2.94, 2.87, 34.83], [1.71, 2.89, 33.18], [0.53, 1.2, 33.12], [3.97, 1.23, 31.64], [2.8, 2.88, 31.39], [1.46, 6.24, 52.98], [0.45, 4.55, 53.5], [4.16, 4.55, 51.69], [2.97, 6.24, 51.69], [1.72, 6.23, 49.99], [0.51, 4.55, 50.0], [4.16, 4.55, 48.32], [2.94, 6.24, 48.32], [1.73, 6.24, 46.63], [0.51, 4.55, 46.63], [4.16, 4.55, 44.94], [2.94, 6.24, 44.94], [1.73, 6.24, 43.26], [0.51, 4.55, 43.26], [4.16, 4.55, 41.57], [2.94, 6.24, 41.57], [1.73, 6.24, 39.88], [0.51, 4.55, 39.88], [4.16, 4.55, 38.2], [2.94, 6.24, 38.2], [1.73, 6.24, 36.51], [0.51, 4.55, 36.51], [4.15, 4.55, 34.81], [2.94, 6.22, 34.84], [1.69, 6.22, 33.2], [0.48, 4.54, 33.08], [4.05, 4.58, 31.41], [2.88, 6.27, 31.51], [1.46, 9.6, 52.98], [0.45, 7.92, 53.5], [4.16, 7.92, 51.69], [2.97, 9.6, 51.69], [1.72, 9.6, 49.99], [0.51, 7.92, 50.0], [4.16, 7.92, 48.32], [2.94, 9.6, 48.32], [1.73, 9.6, 46.63], [0.51, 7.92, 46.63], [4.16, 7.92, 44.94], [2.94, 9.6, 44.94], [1.73, 9.6, 43.26], [0.51, 7.92, 43.26], [4.16, 7.92, 41.57], [2.94, 9.6, 41.57], [1.73, 9.6, 39.88], [0.51, 7.92, 39.88], [4.16, 7.92, 38.2], [2.94, 9.6, 38.2], [1.73, 9.6, 36.51], [0.51, 7.92, 36.51], [4.14, 7.92, 34.85], [2.96, 9.61, 34.82], [1.73, 9.62, 33.13], [0.57, 7.93, 33.18], [3.96, 7.9, 31.85], [3.09, 9.66, 31.46]], "largest_force_eV_per_A": 0.037}, "notes_on_the_results": {"warnings": ["The joined cell has next to no gap in r²SCAN, so the offsets depend on how the states there are filled.", "The comparison with measurements had no search of the whole zone, and took every spin–orbit shift from r²SCAN, so it doesn't test how the edges of BaMg₂Bi₂ are found here."]}, "run_times": ["structure search with the learned potential PET-MAD and D3 (200 atoms): 450 s on 16 vCPUs (AMD EPYC).", "r²SCAN+rVV10 potentials and edges of a bulk crystal in our DFT code, 2 runs (2 to 5 atoms): 4 s each on 16 vCPUs (AMD EPYC).", "HSE06 band edges of a bulk crystal in our DFT code, 2 runs (2 to 5 atoms): 8 to 9 s each on 16 vCPUs (AMD EPYC, Intel Xeon).", "r²SCAN+rVV10 relaxation of a slab in our DFT code, 3 runs (60 to 200 atoms): 131 to 1,252 s each on 16 vCPUs (Intel Xeon).", "r²SCAN+rVV10 single point of a slab in our DFT code, 3 runs (60 to 200 atoms): 147 to 1,719 s each on 16 vCPUs (Intel Xeon).", "HSE06 band edges of BaMg₂Bi₂, at listed points and over the zone, in our DFT code (5 atoms): 14 s on 16 vCPUs (Intel Xeon).", "HSE06 band edges of BaMg₂Bi₂ over the zone, without and with spin–orbit coupling, each started from r²SCAN, in our DFT code (5 atoms): 392 s on 16 vCPUs (Intel Xeon).", "HSE06 band edges of BAs, at listed points and over the zone, in our DFT code (2 atoms): 9 s on 16 vCPUs (AMD EPYC)."]}